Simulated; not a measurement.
{"formula": "YMnSi2", "space_group": "Cmcm", "property": "Bader charges", "method": {"name": "r²SCAN, with Bader's analysis of the density", "program": "our DFT code", "known_error": "In our tests on over 100 crystals, our DFT code's and VASP's mean charges of an element differed by 0.01 e in the median, and by about 0.3 e at most, in perchlorates, where our DFT code's match a calculation with all the electrons."}, "notes": ["Sites are numbered by element in the order of the structure's list, and are given only where an element's atoms differ by 0.05 e or more.", "A Bader charge is not an oxidation state: in a salt it's usually smaller, and in an alloy it also counts how the atoms share the space.", "Our own script averages the atoms' charges, and gives any maximum of the density on a bond between two like atoms of a non-metal or metalloid to those atoms.", "Electrons between the atoms, as in an electride, count as an atom's unless the density has a maximum there.", "The remaining notes are on the crystal's structure and ground state.", "r²SCAN can give a metal moments that are too large, or that the real one lacks, and can choose the wrong order."], "caution": "The crystal's structure or ground state is in some doubt; see the notes after the results.", "structure": {"cell": {"a": 3.931, "b": 17.389, "c": 3.931}, "sites": [["Y", "4c", 0, 0.1007, 0.25], ["Mn", "4c", 0, 0.7494, 0.25], ["Si", "4c", 0, 0.3265, 0.25], ["Si", "4c", 0, 0.4644, 0.25]], "relaxed_in": "r²SCAN", "starting_structure": "a guess, made by putting other elements into another crystal's structure, and relaxing or resizing it with learned potentials"}, "values": {"mean_charges_e": {"Y": 1.64, "Mn": 0.11, "Si": -0.87}, "charges_of_unlike_sites_e": {"Si1": -0.77, "Si2": -0.97}, "mean_basin_volumes_Å3": {"Y": 14.9, "Mn": 13.4, "Si": 19.4}}, "ground_state": {"method": "r²SCAN", "program": "our DFT code", "energy_above_hull_meV_per_atom": 0, "magnetic_order": "antiferromagnetic", "kind_of_order_is_decided_in_this_method": false}, "notes_on_the_results": {"notes": ["The remaining notes are on the crystal's structure and ground state.", "The magnetic order is undecided, since the lowest states are too close to rank with confidence."]}, "run_times": {"this_property": ["Our DFT code, r²SCAN single point with Bader charges (16 atoms, 400 k-points, spin-polarised): 38 s on 16 vCPUs (AMD EPYC)."]}}